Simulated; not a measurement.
{"subject": "Diffusion of H along the Σ5 (310)[001] symmetric tilt boundary of Cu (fcc)", "series": ["Solutes and the host's own atoms diffusing along the Σ5 (310)[001] symmetric tilt boundary of Cu (fcc), in which the moving element changes", "Diffusion of H along grain boundaries of Cu (fcc), in which the boundary changes", "Diffusion of H along the Σ5 (310)[001] symmetric tilt boundary of metals, in which the host changes"], "method": "Plane-wave PAW r²SCAN, at a cutoff of 510 eV, with no spin–orbit coupling, zero-point energy, tunnelling or entropy. The periodic cell has 160 sites and one defect, 9.1 Å from its images. Its size is fixed, as are the atoms at its second boundary, 11.6 Å away. The perfect crystal's cell has 108 sites, and meshes that are about as dense. A learned potential proposed the defect's forms and the hops between them, some of several atoms at once, within about 4.5 Å of the boundary. An optimiser of ours then relaxed on r²SCAN's forces the forms that might be lowest, and the forms and saddles of the lowest routes, aiming at 0.03 eV/Å, on 4 k-points and with a Gaussian smearing of 0.25 eV. Those runs had no spin. Hops in which atoms pass from site to site in a ring round the cell were left out. Each relaxed hop was traced from end to end, in steps that move no atom by more than about 0.7 Å, so a short one may have no points but its ends and its top. No frequencies were calculated. Each energy is a single point on 32 k-points, with a search for lower electronic states, extrapolated from a smearing of 0.15 eV. There the program solves a few k-points and interpolates to the rest, and the search's trials take a coarser mesh. The other methods are such single points on r²SCAN's deciding structures, on 32 k-points, scaled to their own volume of Cu: PBEsol (480 eV, lengths × 0.9964) and RPBE (480 eV, lengths × 1.0269). Lengths, charges and moments are r²SCAN's. A route is a chain of hops that carries H on without end, at least partly along the named direction, and its migration barrier is its highest point over that defect's lowest form. Each activation energy counts from the lowest state in its own cell, so where the boundary binds the mover it can have a higher one than the crystal and still carry more. An activation energy adds the cost of forming that defect from the lowest state of H in the same cell, with the host's atoms taken from or given to the perfect crystal. H was made to travel only as an interstitial.", "known_errors": "In random cases without a gap, a second search, twice as hard and on another potential, changed the easiest direction's value by 0.03 eV on average (2% of the mean value), and by over 0.1 eV in 4 of 32, and the other direction's by 0.02 eV on average (1% of the mean value), and by over 0.1 eV in 3 of 32. In tests, mostly of metals' grain boundaries, a new search in a cell of about twice the area changed the easiest direction's value by 0.15 eV on average (8% of the mean value), and by over 0.1 eV in 7 of 12, and the other direction's by 0.13 eV on average (6% of the mean value), and by over 0.1 eV in 3 of 11. One ordered boundary or interface at 0 K isn't a real one, which is more disordered and has many routes.", "lab_check": "This sort missed its lab check, of activation energies in metals. Differences between guests in one metal were off by 0.41 eV, or 148% of their measured size. Differences between metals' self-diffusion were off by 0.50 eV, or 54% of their measured size. Most guests' measurements are of the triple product, which includes segregation, and were compared with the route's top over the guest in the perfect crystal. The median of three of our higher-energy boundaries stood for a polycrystal. Each was taken in its easiest direction, though a real polycrystal needs the harder ones too.", "clean_boundary": {"method": "r²SCAN", "crystal": "fcc", "sigma": 5, "disorientation_deg": 36.87, "energy_J_m2": 0.972, "excess_volume_A": 0.33, "work_of_separation_J_m2": 2.82, "roomiest_hole_radius_A": 2.03, "roomiest_hole_radius_in_the_bulk_A": 1.79, "repeat_in_coincidence_cells": 1, "found_by": "A search of 1,189 trials on interatomic potentials, ranked by the learned PET-MAD, varied the grains' slide, the boundary's number of atoms and its repeat, at the crystal's composition. r²SCAN relaxed the lowest candidates, and this is the lowest of those that ended soundly, or the simplest that ties with it."}, "in_the_perfect_crystal": [{"defect": "H on a site", "searched": {"PET-MAD": {"starts": 5, "forms": 1}, "r²SCAN": {"forms": 1}}, "forms": [{"form": "A", "H": {"neighbours_A": {"Cu": [1.69, 1.69, 1.69]}, "next_atom_beyond_those_A": 2.79, "Voronoi_volume_A3": 10.0, "from_the_nearest_Cu_site_A": 1.2, "Bader_charge_e": -0.24}, "over_the_lowest_form_eV": {"r²SCAN": 0.0}}], "lowest_form_over_the_lowest_state_of_H_here_eV": {"r²SCAN": 0.96, "PBEsol": 1.08, "RPBE": 0.84}}, {"defect": "H as an interstitial", "searched": {"PET-MAD": {"starts": 23, "forms": 2, "paths": 8}, "r²SCAN": {"forms": 2, "paths": 1}}, "forms": [{"form": "A", "H": {"neighbours_A": {"Cu": [1.83, 1.83, 1.83, 1.83, 1.83, 1.83]}, "next_atom_beyond_those_A": 3.11, "Voronoi_volume_A3": 6.1, "Bader_charge_e": -0.28}, "over_the_lowest_form_eV": {"r²SCAN": 0.0}}, {"form": "B", "H": {"neighbours_A": {"Cu": [1.64, 1.64, 1.64, 1.64]}, "next_atom_beyond_those_A": 2.98, "Voronoi_volume_A3": 7.0, "Bader_charge_e": -0.3}, "over_the_lowest_form_eV": {"r²SCAN": 0.21}}], "lowest_form_over_the_lowest_state_of_H_here_eV": {"r²SCAN": 0.0, "PBEsol": 0.0, "RPBE": 0.0}, "main_hops": [{"hop": 1, "between_forms": ["A", "B"], "atoms_that_move_A": [["H", 1.54]], "H_at_the_top": {"neighbours_A": {"Cu": [1.59, 1.59, 1.59]}, "next_atom_beyond_those_A": 2.13, "Voronoi_volume_A3": 6.9, "Bader_charge_e": -0.27}, "top_over_its_two_ends_eV": {"r²SCAN": [0.36, 0.15]}, "top_over_the_lowest_form_eV": {"r²SCAN": 0.36}}], "lowest_route_in_any_direction": {"hops_in_a_repeat": 2, "repeat_A": 2.53, "highest_hop": 1, "migration_barrier_eV": {"r²SCAN": 0.36, "PBEsol": 0.4, "RPBE": 0.31}}}], "at_the_boundary": [{"defect": "H on a site", "searched": {"PET-MAD": {"starts": 25, "forms": 10}, "r²SCAN": {"forms": 3}}, "forms": [{"form": "A", "H": {"height_A": 1.04, "neighbours_A": {"Cu": [1.71, 1.78, 1.83, 2.07]}, "next_atom_beyond_those_A": 2.79, "Voronoi_volume_A3": 9.8, "from_the_nearest_Cu_site_A": 1.14, "Bader_charge_e": -0.29}, "over_the_lowest_form_eV": {"r²SCAN": 0.0}}, {"form": "B", "H": {"height_A": 2.52, "neighbours_A": {"Cu": [1.76, 1.78, 1.78, 1.8, 1.95]}, "next_atom_beyond_those_A": 3.02, "Voronoi_volume_A3": 8.4, "from_the_nearest_Cu_site_A": 1.45, "Bader_charge_e": -0.27}, "over_the_lowest_form_eV": {"r²SCAN": 0.06}}], "lowest_form_over_the_lowest_state_of_H_here_eV": {"r²SCAN": 0.56, "PBEsol": 0.62, "RPBE": 0.5}}, {"defect": "H as an interstitial", "searched": {"PET-MAD": {"starts": 68, "forms": 21, "paths": 230}, "r²SCAN": {"forms": 8, "paths": 8, "further_tops_looked_at": 20}}, "forms": [{"form": "A", "H": {"height_A": 0.0, "neighbours_A": {"Cu": [1.77, 1.78, 1.79, 1.79, 1.82]}, "next_atom_beyond_those_A": 2.97, "Voronoi_volume_A3": 7.3, "Bader_charge_e": -0.29}, "over_the_lowest_form_eV": {"r²SCAN": 0.0}}, {"form": "B", "H": {"height_A": 0.01, "neighbours_A": {"Cu": [1.74, 1.74, 1.88, 1.88]}, "next_atom_beyond_those_A": 2.17, "Voronoi_volume_A3": 7.0, "Bader_charge_e": -0.28}, "over_the_lowest_form_eV": {"r²SCAN": 0.01}}, {"form": "C", "H": {"height_A": 1.0, "neighbours_A": {"Cu": [1.78, 1.8, 1.81, 1.81, 2.01]}, "next_atom_beyond_those_A": 2.84, "Voronoi_volume_A3": 7.9, "Bader_charge_e": -0.27}, "over_the_lowest_form_eV": {"r²SCAN": 0.02}}, {"form": "D", "H": {"height_A": 0.01, "neighbours_A": {"Cu": [1.72, 1.76, 1.77, 1.96, 1.98]}, "next_atom_beyond_those_A": 2.67, "Voronoi_volume_A3": 7.7, "Bader_charge_e": -0.26}, "over_the_lowest_form_eV": {"r²SCAN": 0.08}}, {"form": "E", "H": {"height_A": 0.01, "neighbours_A": {"Cu": [1.68, 1.68, 1.69]}, "next_atom_beyond_those_A": 2.51, "Voronoi_volume_A3": 8.3, "Bader_charge_e": -0.25}, "over_the_lowest_form_eV": {"r²SCAN": 0.08}}, {"form": "F", "H": {"height_A": 1.29, "neighbours_A": {"Cu": [1.69, 1.74, 1.74, 1.75]}, "next_atom_beyond_those_A": 2.75, "Voronoi_volume_A3": 8.0, "Bader_charge_e": -0.29}, "over_the_lowest_form_eV": {"r²SCAN": 0.11}}, {"form": "G", "H": {"height_A": 0.93, "neighbours_A": {"Cu": [1.7, 1.71, 1.73, 1.73]}, "next_atom_beyond_those_A": 2.74, "Voronoi_volume_A3": 7.7, "Bader_charge_e": -0.29}, "over_the_lowest_form_eV": {"r²SCAN": 0.14}}, {"form": "H", "H": {"height_A": 1.72, "neighbours_A": {"Cu": [1.85, 1.85, 1.85, 1.86, 1.92, 2.24]}, "next_atom_beyond_those_A": 2.84, "Voronoi_volume_A3": 7.1, "Bader_charge_e": -0.26}, "over_the_lowest_form_eV": {"r²SCAN": 0.17}}], "lowest_form_over_the_lowest_state_of_H_here_eV": {"r²SCAN": 0.0, "PBEsol": 0.0, "RPBE": 0.0}, "main_hops": [{"hop": 1, "between_forms": ["C", "F"], "atoms_that_move_A": [["H", 1.25]], "H_at_the_top": {"height_A": 1.18, "neighbours_A": {"Cu": [1.68, 1.69, 1.69]}, "next_atom_beyond_those_A": 2.17, "Voronoi_volume_A3": 8.3, "Bader_charge_e": -0.27}, "top_over_its_two_ends_eV": {"r²SCAN": [0.13, 0.04]}, "top_over_the_lowest_form_eV": {"r²SCAN": 0.15}}, {"hop": 2, "between_forms": ["B", "F"], "atoms_that_move_A": [["H", 1.72]], "H_at_the_top": {"height_A": 0.94, "neighbours_A": {"Cu": [1.66, 1.67, 1.68]}, "next_atom_beyond_those_A": 2.26, "Voronoi_volume_A3": 8.0, "Bader_charge_e": -0.27}, "top_over_its_two_ends_eV": {"r²SCAN": [0.18, 0.09]}, "top_over_the_lowest_form_eV": {"r²SCAN": 0.19}}, {"hop": 3, "between_forms": ["A", "G"], "atoms_that_move_A": [["H", 1.32]], "H_at_the_top": {"height_A": 0.64, "neighbours_A": {"Cu": [1.65, 1.69, 1.69]}, "next_atom_beyond_those_A": 2.16, "Voronoi_volume_A3": 7.6, "Bader_charge_e": -0.28}, "top_over_its_two_ends_eV": {"r²SCAN": [0.2, 0.06]}, "top_over_the_lowest_form_eV": {"r²SCAN": 0.2}}, {"hop": 4, "between_forms": ["A", "D"], "atoms_that_move_A": [["H", 1.72]], "H_at_the_top": {"height_A": 0.0, "neighbours_A": {"Cu": [1.68, 1.7, 1.71]}, "next_atom_beyond_those_A": 2.24, "Voronoi_volume_A3": 8.0, "Bader_charge_e": -0.23}, "top_over_its_two_ends_eV": {"r²SCAN": [0.2, 0.11]}, "top_over_the_lowest_form_eV": {"r²SCAN": 0.2}}, {"hop": 5, "between_forms": ["G", "H"], "atoms_that_move_A": [["H", 1.12]], "H_at_the_top": {"height_A": 1.31, "neighbours_A": {"Cu": [1.71, 1.74, 1.74]}, "next_atom_beyond_those_A": 2.22, "Voronoi_volume_A3": 7.6, "Bader_charge_e": -0.26}, "top_over_its_two_ends_eV": {"r²SCAN": [0.08, 0.04]}, "top_over_the_lowest_form_eV": {"r²SCAN": 0.22}}, {"hop": 6, "between_forms": ["F", "H"], "atoms_that_move_A": [["H", 1.2]], "H_at_the_top": {"height_A": 1.5, "neighbours_A": {"Cu": [1.72, 1.74, 1.74]}, "next_atom_beyond_those_A": 2.21, "Voronoi_volume_A3": 7.6, "Bader_charge_e": -0.26}, "top_over_its_two_ends_eV": {"r²SCAN": [0.11, 0.05]}, "top_over_the_lowest_form_eV": {"r²SCAN": 0.22}}], "lowest_route_along_[001]": {"hops_in_a_repeat": 4, "repeat_A": {"[001]": 3.58, "[1-30]": 0.0}, "highest_hop": 2, "migration_barrier_eV": {"r²SCAN": 0.19, "PBEsol": 0.22, "RPBE": 0.18}}, "lowest_route_along_[1-30]": {"hops_in_a_repeat": 7, "repeat_A": {"[001]": 0.0, "[1-30]": 5.65}, "highest_hop": 6, "migration_barrier_eV": {"r²SCAN": 0.22, "PBEsol": 0.21, "RPBE": 0.21}}}], "result": {"in the perfect crystal": {"carried_in_r²SCAN_by": "H as an interstitial", "activation_energy_eV": {"r²SCAN": 0.36, "PBEsol": 0.4, "RPBE": 0.31}}, "along [001]": {"carried_in_r²SCAN_by": "H as an interstitial", "activation_energy_eV": {"r²SCAN": 0.19, "PBEsol": 0.22, "RPBE": 0.18}}, "along [1-30]": {"carried_in_r²SCAN_by": "H as an interstitial", "activation_energy_eV": {"r²SCAN": 0.22, "PBEsol": 0.21, "RPBE": 0.21}}, "segregation_energy_eV_negative_if_bound": {"r²SCAN": -0.23, "PBEsol": -0.22, "RPBE": -0.19}, "easiest_top_over_the_lowest_state_in_the_perfect_crystal_eV": {"r²SCAN": -0.04, "PBEsol": -0.01, "RPBE": -0.01}, "easiest_direction_less_the_perfect_crystal_eV": {"r²SCAN": -0.17, "PBEsol": -0.2, "RPBE": -0.14}, "agreement": "The methods agree on the sign. In r²SCAN, PBEsol and RPBE the activation energy is lower along the boundary. They span 0.06 eV, or 30% of the largest.", "with_the_segregation_energy_counted": {"about": "That difference plus the segregation energy is the change in the activation energy of the flux of H, while it's dilute and in equilibrium with the perfect crystal. A strongly bound one soon fills its sites, and then gains less.", "easiest_direction_less_the_perfect_crystal_eV": {"r²SCAN": -0.4, "PBEsol": -0.41, "RPBE": -0.32}, "agreement": "The methods agree on the sign. In r²SCAN, PBEsol and RPBE that flux has a lower activation energy along the boundary. They span 0.09 eV, or 22% of the largest."}, "log10_rates": {"about": "The common logarithm of (kT/h) exp(−E/kT), per second, with that activation energy as E. The prefactor is assumed, and entropies and correlation are left out, so it may be off by a few powers of ten.", "at_100_C": {"easiest direction": {"r²SCAN": 10.3, "PBEsol": 10.1, "RPBE": 10.5, "spread": 0.4}, "perfect crystal": {"r²SCAN": 8.0, "PBEsol": 7.5, "RPBE": 8.7, "spread": 1.2}}, "at_400_C": {"easiest direction": {"r²SCAN": 11.7, "PBEsol": 11.6, "RPBE": 11.8, "spread": 0.2}, "perfect crystal": {"r²SCAN": 10.5, "PBEsol": 10.2, "RPBE": 10.8, "spread": 0.6}}}}, "structures": {"of": "H as an interstitial, at the boundary, relaxed in r²SCAN", "cell_A": [[7.1513, 5.6536, 0.0], [-7.1513, 5.6536, 0.0], [0.0, 0.0, 23.2678]], "boundary_at_z_A": 11.63, "symbols": "Cu Cu Cu Cu Cu Cu Cu Cu Cu Cu Cu Cu Cu Cu Cu Cu Cu Cu Cu Cu Cu Cu Cu Cu Cu Cu Cu Cu Cu Cu Cu Cu Cu Cu Cu Cu Cu Cu Cu Cu Cu Cu Cu Cu Cu Cu Cu Cu Cu Cu Cu Cu Cu Cu Cu Cu Cu Cu Cu Cu Cu Cu Cu Cu Cu Cu Cu Cu Cu Cu Cu Cu Cu Cu Cu Cu Cu Cu Cu Cu Cu Cu Cu Cu Cu Cu Cu Cu Cu Cu Cu Cu Cu Cu Cu Cu Cu Cu Cu Cu Cu Cu Cu Cu Cu Cu Cu Cu Cu Cu Cu Cu Cu Cu Cu Cu Cu Cu Cu Cu Cu Cu Cu Cu Cu Cu Cu Cu Cu Cu Cu Cu Cu Cu Cu Cu Cu Cu Cu Cu Cu Cu Cu Cu Cu Cu Cu Cu Cu Cu Cu Cu Cu Cu Cu Cu Cu Cu Cu Cu H", "lowest_form_A": [[-0.89, 10.37, 0.0], [-2.68, 6.55, 0.0], [-2.68, 8.78, 1.15], [-0.89, 7.06, 1.56], [-0.89, 7.06, 21.7], [-2.68, 8.78, 22.12], [2.68, 4.71, 0.0], [0.89, 0.9, 0.0], [0.89, 3.13, 1.15], [2.68, 1.4, 1.56], [2.68, 1.4, 21.7], [0.89, 3.13, 22.12], [2.68, 10.37, 0.0], [0.89, 6.55, 0.0], [0.89, 8.78, 1.15], [2.68, 7.06, 1.56], [2.68, 7.06, 21.7], [0.89, 8.78, 22.12], [6.26, 10.37, 0.0], [4.47, 6.55, 0.0], [4.47, 8.78, 1.15], [6.26, 7.06, 1.56], [6.26, 7.06, 21.7], [4.47, 8.78, 22.12], [-2.68, 11.01, 2.1], [-0.89, 9.35, 2.7], [-2.68, 7.61, 3.29], [-0.89, 5.93, 3.82], [-2.68, 9.9, 4.38], [-0.89, 8.2, 4.97], [-2.68, 6.5, 5.53], [-0.89, 10.46, 6.09], [-2.68, 8.76, 6.65], [-0.89, 7.07, 7.23], [-2.67, 11.03, 7.79], [-0.89, 9.35, 8.34], [-2.68, 7.61, 8.91], [-0.91, 5.96, 9.5], [-2.69, 9.91, 10.07], [-0.9, 8.18, 10.48], [-2.67, 6.59, 11.63], [-0.89, 10.42, 11.63], [-0.91, 8.19, 12.78], [-2.69, 9.91, 13.19], [-0.91, 5.96, 13.76], [-2.68, 7.62, 14.36], [-0.89, 9.35, 14.93], [-2.67, 11.03, 15.47], [-0.89, 7.07, 16.04], [-2.68, 8.76, 16.62], [-0.89, 10.46, 17.18], [-2.68, 6.5, 17.73], [-0.89, 8.2, 18.3], [-2.68, 9.9, 18.88], [-0.89, 5.93, 19.44], [-2.68, 7.61, 19.98], [-0.89, 9.35, 20.57], [-2.68, 11.01, 21.17], [0.9, 5.36, 2.1], [2.68, 3.7, 2.7], [0.9, 1.96, 3.29], [2.68, 0.28, 3.83], [0.9, 4.24, 4.39], [2.68, 2.54, 4.97], [0.9, 0.84, 5.54], [2.69, 4.81, 6.08], [0.9, 3.11, 6.66], [2.68, 1.41, 7.23], [0.9, 5.38, 7.79], [2.69, 3.7, 8.33], [0.9, 1.95, 8.92], [2.69, 0.29, 9.52], [0.9, 4.23, 10.0], [2.7, 2.51, 10.48], [0.9, 0.95, 11.63], [2.68, 4.77, 11.63], [2.7, 2.51, 12.78], [0.9, 4.23, 13.26], [2.69, 0.29, 13.74], [0.9, 1.95, 14.34], [2.69, 3.7, 14.93], [0.9, 5.38, 15.48], [2.68, 1.41, 16.03], [0.9, 3.11, 16.61], [2.68, 4.81, 17.18], [0.9, 0.84, 17.73], [2.68, 2.54, 18.3], [0.9, 4.24, 18.88], [2.68, 0.28, 19.44], [0.89, 1.96, 19.98], [2.68, 3.7, 20.56], [0.89, 5.36, 21.17], [0.89, 11.01, 2.1], [2.68, 9.35, 2.7], [0.89, 7.61, 3.29], [2.68, 5.93, 3.82], [0.9, 9.89, 4.39], [2.68, 8.2, 4.97], [0.9, 6.5, 5.53], [2.68, 10.46, 6.09], [0.9, 8.76, 6.66], [2.68, 7.07, 7.23], [0.9, 11.02, 7.8], [2.69, 9.35, 8.34], [0.9, 7.61, 8.93], [2.7, 5.96, 9.5], [0.9, 9.9, 10.07], [2.7, 8.18, 10.48], [0.9, 6.75, 11.64], [2.69, 10.42, 11.63], [2.7, 8.19, 12.78], [0.9, 9.9, 13.2], [2.7, 5.96, 13.76], [0.9, 7.61, 14.34], [2.69, 9.35, 14.93], [0.9, 11.02, 15.47], [2.68, 7.07, 16.04], [0.9, 8.76, 16.61], [2.68, 10.46, 17.18], [0.9, 6.5, 17.74], [2.68, 8.2, 18.3], [0.9, 9.9, 18.88], [2.68, 5.93, 19.44], [0.9, 7.61, 19.98], [2.68, 9.35, 20.57], [0.9, 11.01, 21.17], [4.47, 11.01, 2.1], [6.26, 9.35, 2.7], [4.47, 7.61, 3.29], [6.26, 5.93, 3.82], [4.47, 9.9, 4.39], [6.26, 8.2, 4.97], [4.47, 6.5, 5.53], [6.26, 10.46, 6.08], [4.47, 8.76, 6.65], [6.26, 7.06, 7.23], [4.47, 11.02, 7.79], [6.26, 9.35, 8.33], [4.48, 7.62, 8.91], [6.26, 5.94, 9.52], [4.48, 9.91, 10.07], [6.25, 8.16, 10.48], [4.47, 6.59, 11.63], [6.27, 10.43, 11.63], [6.25, 8.17, 12.78], [4.49, 9.91, 13.19], [6.26, 5.94, 13.74], [4.48, 7.62, 14.36], [6.26, 9.35, 14.93], [4.47, 11.03, 15.47], [6.26, 7.06, 16.03], [4.47, 8.77, 16.62], [6.26, 10.46, 17.18], [4.47, 6.5, 17.73], [6.26, 8.2, 18.3], [4.47, 9.9, 18.88], [6.26, 5.93, 19.44], [4.47, 7.61, 19.98], [6.26, 9.35, 20.56], [4.47, 11.01, 21.17], [0.9, 4.93, 11.63]], "top_of_the_easiest_route_A": [[-0.89, 10.37, 0.0], [-2.68, 6.55, 0.0], [-2.68, 8.78, 1.15], [-0.89, 7.06, 1.56], [-0.89, 7.06, 21.7], [-2.68, 8.78, 22.12], [2.68, 4.71, 0.0], [0.89, 0.9, 0.0], [0.89, 3.13, 1.15], [2.68, 1.4, 1.56], [2.68, 1.4, 21.7], [0.89, 3.13, 22.12], [2.68, 10.37, 0.0], [0.89, 6.55, 0.0], [0.89, 8.78, 1.15], [2.68, 7.06, 1.56], [2.68, 7.06, 21.7], [0.89, 8.78, 22.12], [6.26, 10.37, 0.0], [4.47, 6.55, 0.0], [4.47, 8.78, 1.15], [6.26, 7.06, 1.56], [6.26, 7.06, 21.7], [4.47, 8.78, 22.12], [-2.68, 11.01, 2.1], [-0.89, 9.35, 2.7], [-2.68, 7.61, 3.29], [-0.89, 5.93, 3.82], [-2.68, 9.9, 4.38], [-0.89, 8.19, 4.96], [-2.67, 6.49, 5.53], [-0.89, 10.46, 6.08], [-2.67, 8.77, 6.64], [-0.88, 7.06, 7.23], [-2.68, 11.02, 7.79], [-0.89, 9.35, 8.33], [-2.66, 7.62, 8.89], [-0.9, 5.95, 9.53], [-2.68, 9.9, 10.06], [-0.91, 8.17, 10.48], [-2.6, 6.59, 11.71], [-0.89, 10.4, 11.63], [-0.88, 8.19, 12.79], [-2.68, 9.9, 13.2], [-0.88, 5.95, 13.74], [-2.67, 7.61, 14.34], [-0.9, 9.36, 14.94], [-2.68, 11.03, 15.47], [-0.89, 7.07, 16.03], [-2.68, 8.77, 16.61], [-0.9, 10.47, 17.18], [-2.68, 6.5, 17.73], [-0.89, 8.2, 18.3], [-2.68, 9.9, 18.88], [-0.9, 5.94, 19.44], [-2.68, 7.61, 19.98], [-0.89, 9.35, 20.56], [-2.68, 11.01, 21.17], [0.9, 5.36, 2.1], [2.68, 3.7, 2.7], [0.9, 1.95, 3.28], [2.69, 0.28, 3.83], [0.9, 4.24, 4.38], [2.69, 2.54, 4.96], [0.9, 0.84, 5.53], [2.69, 4.81, 6.08], [0.9, 3.11, 6.65], [2.69, 1.41, 7.22], [0.9, 5.37, 7.8], [2.69, 3.7, 8.33], [0.9, 1.96, 8.9], [2.73, 0.26, 9.46], [0.9, 4.26, 10.06], [2.72, 2.55, 10.48], [0.8, 0.95, 11.9], [2.69, 4.77, 11.63], [2.7, 2.54, 12.8], [0.9, 4.25, 13.2], [2.68, 0.3, 13.76], [0.88, 1.97, 14.36], [2.68, 3.71, 14.94], [0.9, 5.38, 15.47], [2.68, 1.42, 16.04], [0.89, 3.12, 16.62], [2.68, 4.81, 17.18], [0.89, 0.85, 17.73], [2.68, 2.55, 18.3], [0.9, 4.25, 18.88], [2.68, 0.28, 19.44], [0.89, 1.96, 19.98], [2.68, 3.7, 20.57], [0.9, 5.36, 21.17], [0.9, 11.01, 2.1], [2.68, 9.35, 2.71], [0.9, 7.61, 3.29], [2.69, 5.93, 3.82], [0.9, 9.89, 4.39], [2.69, 8.19, 4.97], [0.9, 6.49, 5.53], [2.69, 10.46, 6.09], [0.9, 8.76, 6.65], [2.69, 7.06, 7.24], [0.9, 11.02, 7.78], [2.69, 9.34, 8.34], [0.89, 7.6, 8.93], [2.69, 5.95, 9.53], [0.89, 9.87, 10.05], [2.69, 8.18, 10.49], [0.9, 6.6, 11.64], [2.66, 10.44, 11.62], [2.69, 8.19, 12.78], [0.89, 9.91, 13.22], [2.69, 5.96, 13.73], [0.9, 7.62, 14.34], [2.68, 9.36, 14.94], [0.89, 11.04, 15.48], [2.68, 7.07, 16.04], [0.89, 8.77, 16.61], [2.68, 10.47, 17.18], [0.9, 6.5, 17.73], [2.68, 8.2, 18.3], [0.89, 9.9, 18.88], [2.68, 5.94, 19.44], [0.89, 7.61, 19.98], [2.68, 9.35, 20.57], [0.9, 11.01, 21.17], [4.47, 11.01, 2.1], [6.26, 9.35, 2.7], [4.47, 7.61, 3.29], [6.26, 5.93, 3.82], [4.47, 9.89, 4.39], [6.26, 8.19, 4.97], [4.47, 6.49, 5.53], [6.26, 10.46, 6.09], [4.48, 8.75, 6.66], [6.27, 7.06, 7.24], [4.49, 11.01, 7.79], [6.27, 9.34, 8.35], [4.48, 7.6, 8.93], [6.25, 5.94, 9.52], [4.48, 9.89, 10.08], [6.28, 8.16, 10.5], [4.48, 6.6, 11.63], [6.28, 10.4, 11.63], [6.22, 8.21, 12.8], [4.46, 9.93, 13.2], [6.24, 5.96, 13.74], [4.46, 7.63, 14.36], [6.25, 9.36, 14.94], [4.47, 11.04, 15.48], [6.25, 7.07, 16.04], [4.47, 8.77, 16.62], [6.26, 10.47, 17.19], [4.47, 6.5, 17.74], [6.26, 8.2, 18.3], [4.47, 9.9, 18.88], [6.26, 5.94, 19.44], [4.47, 7.61, 19.98], [6.26, 9.35, 20.56], [4.47, 11.01, 21.17], [1.96, 1.09, 10.7]]}, "run_times": ["search for forms and paths on the learned potential PET-MAD, 13 runs (108 to 161 atoms): 2 to 436 s each on 8 vCPUs (AMD EPYC, Intel Xeon).", "search for forms and paths on the learned potential PET-MAD (161 atoms): 1,526 s on 16 vCPUs (AMD EPYC).", "force constants on the learned potential PET-MAD, from which DFT's optimiser starts, 10 runs (160 to 161 atoms): 53 to 288 s each on 8 vCPUs (AMD EPYC, Intel Xeon).", "r²SCAN relaxations of forms, paths and saddles in the DFT code, 12 runs (160 to 161 atoms): 10 to 120 s each on one H100.", "r²SCAN single point, with a search for lower electronic states, in the DFT code, 17 runs (108 to 161 atoms): 42 to 75 s each on one H100.", "PBEsol stresses of the perfect crystal, for its lattice, in the DFT code (1 atoms): 4 s on 16 vCPUs (AMD EPYC).", "PBEsol single point, with a search for lower electronic states, in the DFT code, 10 runs (108 to 161 atoms): 22 to 48 s each on one H100.", "RPBE stresses of the perfect crystal, for its lattice, in the DFT code (1 atoms): 5 s on 16 vCPUs (AMD EPYC).", "RPBE single point, with a search for lower electronic states, in the DFT code, 10 runs (108 to 161 atoms): 26 to 48 s each on one H100.", "r²SCAN single point, with a search for lower electronic states, in the DFT code (160 atoms): 74 s on one H200.", "PBEsol single point, with a search for lower electronic states, in the DFT code, 3 runs (109 to 160 atoms): 425 to 456 s each on 16 vCPUs (AMD EPYC, AMD EPYC 9755).", "RPBE single point, with a search for lower electronic states, in the DFT code, 3 runs (109 to 160 atoms): 459 to 1,036 s each on 16 vCPUs (Intel Xeon, Intel Xeon 6975P-C, Intel Xeon Platinum 8375C).", "r²SCAN relaxations of forms, paths and saddles in the DFT code, 4 runs (108 to 109 atoms): 180 to 434 s each on 8 vCPUs (AMD EPYC, AMD EPYC 9755).", "r²SCAN single point, with a search for lower electronic states, in the DFT code, 4 runs (108 to 109 atoms): 494 to 592 s each on 16 vCPUs (AMD EPYC)."]}